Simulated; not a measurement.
{"property": "local vibrational modes of a defect", "host": "β-Si₃N₄", "formula": "Si3N4", "defect": "C on a site of N paired with a vacancy of N", "symbol": "C_N–v_N", "charge": "+2", "space_group_of_the_host": "P6_3/m", "series": ["Local modes of C on a site of N paired with another defect, in β-Si₃N₄", "Local modes of C_N–v_N in β-Si₃N₄, by charge", "Local modes of C_N–v_N(+2) across hosts"], "method": "Every value is calculated by DFT, and not measured, in the plane-wave PAW program VASP 6.6.1, and is in the meta-GGA r²SCAN unless it's under another method's name. The cell has 84 sites, on the lattice of r²SCAN in our DFT code, with one mean-value k-point, a cutoff of 500 eV and the PAW files C_GW_new, N_GW_new and Si. Its charge has a uniform background, and its forces no correction for that. Each run began with a rough one in PBEsol, from neutral atoms, whose mismatch in charge can set off a BRMIX warning there. The form and spin that it starts from were the lowest at this charge in HSE06, in a search of many sites, shapes and spins in our DFT code, on an earlier build, in which this charge is stable for some Fermi levels. That leaves out states whose carrier spreads into the host's bands. Such a search misses a lower form in about 4% of cases. r²SCAN relaxed that start, and moved the light atom (C#1) by ±0.02 Å along three axes. The other force constants began as the perfect supercell's in r²SCAN, with guessed springs for new bonds. Those that a local mode needs were then calculated, by further moves along it, until at least 95% of it lay along calculated moves. That analysis is by our own code. To compare methods, the screened hybrid HSE06 and the GGAs PBEsol and RPBE were each set to relax the defect in that cell, and to move it there along the highest of those modes, up to three (only the highest of a degenerate set), allowing for a small change in their shape. All keep that one lattice. Each method's own would change its values. There is no dispersion term, spin–orbit coupling, temperature or zero-point expansion of the lattice.", "lab_check": "For modes of heavier atoms, r²SCAN passed a check against 45 measured lines in semiconductors, with none in an oxide. It found no mode for one. Its harmonic values of the rest were 2.0% off on average and 9% at worst, and its changes between defects in one host were 8% off, with the right sign in 269 of the 270 that were over 3%. HSE06 was about 2% off, and PBEsol and RPBE 3 to 4% too low. Over both H and heavier atoms, 45 isotope shifts were 4.6% off. Most of the measured lines were read in abstracts, reviews and tables, and no mode in a gap of the host's bands was among them.", "known_error": "In 95 defects in oxides, nitrides and other crystals with wide gaps, a cell of about twice this size changed local modes by 0.5% on average and 2.6% at most, but for one that relaxed otherwise. A 2×2×2 k-mesh changed those of about 120 defects by 0.2% on average and 3% at most. Harder PAW files at 950 eV changed 115 defects' modes by 0.5% on average and 7% at most. Moving every atom changed three defects' by at most 0.2%. A mode near a band's edge can count as local in one cell and not in another, and one can be missed if it's weakly localised, above all in a gap, or if it lies mostly on a displaced neighbour. Under 1,000 cm⁻¹ HSE06's values, which come from its forces, are now and then rough. ", "definitions": "A local mode here lies outside the perfect crystal's phonon bands (over 1% above their top, or in a gap and 2.5% clear of them), and has at least 30% of its kinetic energy on the light atoms and their neighbours. The defect's other atoms may have modes of their own, which are given apart, and only where they were calculated and lie over 2% above the bands. The point group is that of the atoms within about 3 Å of the defect, to 0.05 Å. Modes that it makes degenerate are given as one, at their mean, since the cell's shape and its k-points can split them, and can lower the point group too. Wavenumbers are harmonic unless they're called anharmonic, and are for each element's commonest isotope. Whether a mode shows in infrared absorption or Raman scattering isn't calculated. A light atom's force constants and own wavenumbers are with every other atom held, along its three principal axes, and aren't lines of a spectrum. Its quartiles are those of the wavenumbers among which its kinetic energy along that axis is shared once all atoms move. Inside the host's bands these are rough, since they rest mostly on the perfect crystal's force constants, and are no sharp lines. A small v is a vacancy.", "notes": ["In the search r²SCAN preferred a somewhat different structure, so in r²SCAN this one may be metastable."], "structure_in_r²SCAN": {"shape": "One C lies on a 3-fold site of N, with 3 Si at 1.68 to 1.78 Å. A 3-fold site of N is empty, 2.72 Å from the C.", "point_group": "C1, but within 0.15 Å of Cs", "atoms_Å": {"C#1": "0.000 0.000 0.000", "Si#2": "-1.681 0.011 -0.001", "Si#3": "0.835 -0.529 -1.473", "Si#4": "0.831 -0.532 1.476", "Si#5": "-3.356 3.754 -0.001", "Si#6": "0.773 3.283 -0.002"}, "largest_force_left_eV/Å": 0.005}, "electrons_in_r²SCAN": {"net_spin_μB": 0, "least_gap_within_one_spin_at_the_k_point_eV": 3.26, "energies_of_other_net_spins_above_it_unrelaxed_eV": {"2 μB": 3.12}}, "top_of_the_host's_phonon_bands_in_r²SCAN": "1121 cm⁻¹, from the force constants of a perfect cell of 168 sites. Those lack the long-range field of the longest longitudinal optical waves, which may lie higher, or in a gap. Without that field a gap among the optical bands can also close, and a mode in it then isn't listed.", "local_modes": [{"r²SCAN_wavenumber_cm⁻¹": 1211, "degeneracy": 1, "lies": "8% above the host's phonon bands", "motion": "It mainly stretches Si#2–C#1.", "shares_of_its_kinetic_energy": {"C#1": 0.71, "Si#2": 0.19}, "moves_for_a_longest_of_1": {"C#1": "0.99 -0.16 0.00", "Si#2": "-0.34 0.01 0.00", "Si#3": "-0.06 0.03 0.05", "Si#4": "-0.05 0.03 -0.05"}, "changes_of_bonds_with_those_moves": {"C#1–Si#2": 1.33, "C#1–Si#3": -0.59, "C#1–Si#4": -0.58}, "direction_of_C#1's_move": "90° from the c axis", "isotopes_in_r²SCAN": [{"change": "¹³C in place of ¹²C at C#1", "wavenumber_cm⁻¹": 1178, "shift_cm⁻¹": -33.0}, {"change": "³⁰Si in place of ²⁸Si at Si#2", "wavenumber_cm⁻¹": 1203, "shift_cm⁻¹": -7.5}], "by_method_cm⁻¹": {"r²SCAN": 1211, "HSE06": 1217, "PBEsol": 1180, "RPBE": 1191}, "methods'_range_as_%_of_their_mean": 3.1}], "light_atoms_in_r²SCAN": [{"atom": "C#1", "neighbours_Å": {"Si#2": 1.681, "Si#3": 1.774, "Si#4": 1.775}, "principal_axes": [{"axis": "-0.99 0.17 0.00", "force_constant_eV/Å²": 51.5, "own_wavenumber_cm⁻¹": 1080, "quartiles_cm⁻¹": [1040, 1210, 1210]}, {"axis": "0.00 0.00 1.00", "force_constant_eV/Å²": 37.9, "own_wavenumber_cm⁻¹": 926, "quartiles_cm⁻¹": [930, 990, 1050]}, {"axis": "0.17 0.99 0.00", "force_constant_eV/Å²": 7.88, "own_wavenumber_cm⁻¹": 423, "quartiles_cm⁻¹": [290, 370, 480]}]}], "bonds_by_method_Å": {"C#1–Si#2": {"r²SCAN": 1.681, "HSE06": 1.68, "PBEsol": 1.692, "RPBE": 1.689}}, "host_crystal": {"primitive_cell_Å": ["0.0000 0.0000 -2.9061", "3.8027 -6.5865 0.0000", "-7.6055 0.0000 0.0000"], "supercell_matrices": {"84 sites": [[2, 1, 0], [2, -1, -1], [-2, 0, -1]]}}, "run_times": ["r²SCAN relaxation, force constants and local modes, in VASP, in the small cell (83 atoms): 840 s on 16 vCPUs (Intel Xeon).", "HSE06 relaxation and displacements, in VASP, in the small cell (83 atoms): 825 s on 16 vCPUs (Intel Xeon).", "PBEsol relaxation and displacements, in VASP, in the small cell (83 atoms): 244 s on 16 vCPUs (AMD EPYC).", "RPBE relaxation and displacements, in VASP, in the small cell (83 atoms): 304 s on 16 vCPUs (AMD EPYC).", "r²SCAN single point at another spin, in VASP, in the small cell (83 atoms): 74 s on 16 vCPUs (Intel Xeon)."]}